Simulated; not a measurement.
{"reaction": "GaF3 + (CH3)3CNH2 → Ga((CH3)3CNH)F2 + HF", "what": "Protolysis in the gas: the (CH3)3CNH of (CH3)3CNH2 takes the place of F on Ga, and that leaves with its H.", "about": "One reaction of two uncharged molecules in the gas. The first is a precursor for atomic layer or chemical vapour deposition, a fragment of one or the product of its earlier exchanges, and the other a co-reactant, etchant, by-product or radical that it may meet. Such reactions run where doses overlap, and are only analogues of those on a surface. The reaction was listed by rule, so the same pair may react faster in another way, and its molecules may never have been made. Each is taken as a monomer, though some, such as BH3 and many of Al's, dimerise. Formulas show which atoms are joined, and no multiple bonds.", "method": {"program": "PySCF 2.15.1, in Gaussian basis sets with density fitting. Elements beyond Kr have scalar-relativistic core potentials, and lighter ones no relativity.", "search": "The learned potential OrbMol-v2 searched each molecule's shapes, conformers and spins. It sought the path from random guesses with the bonds half made, and by drawing the free molecules together, and followed each saddle down on both sides. Isomers of one complex are taken to interconvert freely.", "structures": "The lowest few forms of each molecule and the lowest path's saddles were relaxed in ωB97X-D3(BJ), in def2-TZVP with def2-SVP on C and H. So were that path's intermediates, and the reactants' complex and the deepest one where the potential binds them by over 34 kJ/mol, in one whole spin. That functional also gave the harmonic vibrations (by finite differences), the dipoles, the Mayer bond orders and the Hirshfeld charges, whose free atoms are spherical, spin-restricted Hartree–Fock ones.", "energies": "Single points on those structures in def2-TZVPD, with no counterpoise correction. ωB97M-V is the main method, and each molecule has the spin that is lowest in it. Open shells are unrestricted, and so is a singlet saddle, pair's complex or molecule with a partly filled d shell, where ωB97X-D3(BJ) finds that lower. Those states were tested for stability only in that functional, from which the others start. The d⁰ molecules of Cr, Ru and Os were tested too, unless a doubt says otherwise, but are taken as open shells only where all four functionals prefer that by 8 kJ/mol or more, since exact exchange favours it. Other singlet molecules are restricted and untested. r²SCAN has no exact exchange, and usually puts barriers too low. Spin–orbit coupling is left out, but for the levels of free O, OH and halogen atoms, which are from separate first-order PBE0 runs in our DFT code.", "CCSD(T)": "On restricted Hartree–Fock orbitals with a frozen core, in def2-TZVPP, plus MP2's change on going to def2-QZVPP. It isn't extrapolated to a complete basis. Transition metals' outer s and p shells, and the d shells of Ga to Br and In to I, are correlated in these valence bases with no counterpoise correction, which overbinds their saddles and complexes (by up to 26 kJ/mol, or 39%, in a few tests in MP2).", "thermal_terms": "Ideal gases at 1 bar, of rigid rotors with unscaled harmonic vibrations, each in one conformer. The entropy of modes under about 100 cm⁻¹ is damped by Grimme's formula. All the methods share these terms.", "rates": "Transition-state theory from the free reactants over each saddle, with Eckart's tunnelling. That is in series with their meeting, as hard spheres 5 Å across, and with the products' parting, by detailed balance with such a meeting (or for a single product, with its falling apart at kT/h). They're forward rates, in the limit of high pressure, with any complex in a steady state. An error of 10 kJ/mol changes one eightfold at 300 °C. The shared entropies' error can be tenfold too, and isn't in the spread."}, "known_errors": ["Against measurements on small molecules, ωB97M-V missed three of our five marks. Its reaction enthalpies are off by 7 kJ/mol on average (8%) in 27 cases with no transition metal, which passed, and by 20 (24%) in 14 with one, which missed. Its 16 rates of abstraction are off threefold on average, which passed. Its 12 other rates are off twentyfold, and their changes between like cases by 106%, which missed. The worst are its only two of transition metals: Ti(NMe2)4 with NH3 is ten million times too slow, for no known reason, and Fe(CO)4 with H2, which changes spin, 20,000 times too fast. Its 20 activation energies are off by 7 kJ/mol (42%), which missed. In that order CCSD(T), which lacks that Ti case, is off by 6%, 16%, elevenfold, eightfold and 21%. Four more cases have no calculated rate. Nearly all the rates are of silanes and germanes, and none is of Mo, W, Ru, Rh or Ir, nor of an exchange between centres, a silylation, an addition to an oxo or a transfer of O.", "In 47 random cases with a rate, most of them small, a separate search from other random starts gave one over ten times higher in 1 (2%), by 300,000 times, and over ten times lower in 2.", "DFT refines only the potential's lowest saddle for a stage, unless that fails. "], "molecules": {"GaF3": {"spin": "singlet", "reacting_bonds": ["Ga–F 1.73 Å, order 1.06"], "charges_e": ["Ga +0.83"], "dipole_D": 0.02, "symmetry_number": 6}, "(CH3)3CNH2": {"spin": "singlet", "reacting_bonds": ["H–N 1.02 Å, order 0.99"], "dipole_D": 1.29, "symmetry_number": 1}, "Ga((CH3)3CNH)F2": {"spin": "singlet", "reacting_bonds": ["Ga–N 1.79 Å, order 1.25"], "charges_e": ["Ga +0.69"], "dipole_D": 3.81, "symmetry_number": 1}, "HF": {"spin": "singlet", "reacting_bonds": ["H–F 0.93 Å, order 0.97"], "dipole_D": 1.9, "symmetry_number": 1}}, "reaction_enthalpy_at_298_K_kJ_mol": {"ωB97M-V": 18.2, "PW6B95-D3(BJ)": 18.4, "PBE0-D3(BJ)": 15.6, "r²SCAN-D4": 21.5, "CCSD(T)": 11.4, "range": "10.1 kJ/mol, 59% of their mean size", "signs": "agree"}, "of_which_zero_point_kJ_mol": -7.8, "reaction_entropy_at_298_K_J_mol_K": -10.3, "ωB97M-V_reaction_free_energy_at_1_bar_kJ_mol": {"100 °C": 22.7, "200 °C": 24.4, "300 °C": 26.2, "400 °C": 27.8}, "paths": [{"whole_spin": "singlet", "tries": 80, "path": "The lowest found. A lower one may exist.", "stages": [{"no_barrier": "On the potential the free products can fall together into the reactants' complex with no barrier. ωB97X-D3(BJ) single points at 21 places on that approach, from +2 to -225 kJ/mol over those molecules in their lowest spins, show none over 4 kJ/mol, though one between two of them wouldn't show, and that functional and basis tend to bind more than ωB97M-V does."}], "lowest_complexes_found": [{"what": "the reactants' complex", "enthalpy_over_the_free_reactants_at_298_K_kJ_mol": {"ωB97M-V": -180.0, "PW6B95-D3(BJ)": -176.5, "PBE0-D3(BJ)": -180.4, "r²SCAN-D4": -184.8, "range": "8.3 kJ/mol, 5% of their mean size", "signs": "agree"}, "entropy_at_298_K_J_mol_K": -157.6, "parting": ["Ga–F 1.77 Å, order 0.96", "H–N 1.02 Å, order 0.95"], "forming": ["Ga–N 2.03 Å, order 0.58", "H–F 2.68 Å, order 0.00"], "charge_on_the_first_reactants_atoms_e": -0.39}]}], "rates": {"no_saddle": "The methods enter only by the reaction's free energy, so their agreement says nothing of the rate's error.", "°C": [100, 200, 300, 400], "log10_rate_constant_cm3_per_molecule_and_s": {"ωB97M-V": [-12.5, -11.9, -11.6, -11.3], "PW6B95-D3(BJ)": [-12.5, -12.0, -11.6, -11.3], "PBE0-D3(BJ)": [-12.1, -11.6, -11.3, -11.1], "r²SCAN-D4": [-12.9, -12.3, -11.9, -11.6], "CCSD(T)": [-11.5, -11.2, -11.0, -10.8], "range": [1.4, 1.1, 0.9, 0.8]}, "ωB97M-V_log10_chance_per_collision": [-3.0, -2.5, -2.2, -2.0], "ωB97M-V_limited_at_300_°C_by": "the products' parting, so this is only a ceiling, and the need to line up can make the real rate far lower"}, "doubts": ["Some of these results are doubtful; see the notes after them."], "notes_on_the_results": {"doubts": ["At 100 °C and 1 bar a complex's free energy in ωB97M-V is 120 kJ/mol under both the free reactants' and the products'. So once collisions have cooled it the pair can be held there, and the products may come far more slowly than this rate, which counts only free reactants."]}, "run_times": ["search over shapes, conformers and spins, with the learned potential OrbMol-v2, 4 runs (2 to 18 atoms): 12 to 67 s each on 4 vCPUs (AMD EPYC, Intel Xeon).", "ωB97X-D3(BJ) relaxations and vibrations, and single points in four functionals, in PySCF, 3 runs (2 to 16 atoms): 10 to 340 s each on 4 vCPUs (AMD EPYC, Intel Xeon).", "ωB97X-D3(BJ) relaxations and vibrations, and single points in four functionals, in PySCF (18 atoms): 1,903 s on 8 vCPUs (Intel Xeon).", "search for a reaction's path, with the learned potential OrbMol-v2 (20 atoms): 678 s on 16 vCPUs (AMD EPYC).", "ωB97X-D3(BJ) single points along a path, in PySCF (20 atoms): 346 s on 8 vCPUs (AMD EPYC).", "ωB97X-D3(BJ) relaxation of a complex, its vibrations, and single points in four functionals, in PySCF (20 atoms): 2,031 s on 8 vCPUs (Intel Xeon).", "CCSD(T) in a triple-zeta basis, and MP2 in that and a quadruple-zeta one, in PySCF, 2 runs (2 to 4 atoms): 4 to 91 s each on 4 vCPUs (AMD EPYC, Intel Xeon).", "CCSD(T) in a triple-zeta basis, and MP2 in that and a quadruple-zeta one, in PySCF (16 atoms): 439 s on 16 vCPUs (AMD EPYC).", "CCSD(T) in a triple-zeta basis, and MP2 in that and a quadruple-zeta one, in PySCF (18 atoms): 2,951 s on 32 vCPUs (AMD EPYC)."]}